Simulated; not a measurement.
{"formula": "Sr2RhZrO6", "space_group": "C2/m", "property": "magnetic ground state among collinear orders", "method": {"name": "r²SCAN", "program": "dft", "known_error": "On oxides and halides that come out as metals without a U in our tests, it told rightly whether a magnet has a net moment or is an antiferromagnet in 25 of 44, and gave moments to 32 of 38 that have no magnetic order."}, "notes": ["The moments are spins alone, and a site's is that within a sphere whose radius is about 0.4 of its atom's shortest bond. That holds only a third to three quarters of a 4d or 5d ion's spin.", "A label such as O1 counts that element's sites, in the structure's order.", "Without a U, r²SCAN can turn an insulating oxide or halide with moments into a metal.", "r²SCAN can give a metal moments that are too large, or that the real one lacks, and can choose the wrong order."], "caution": "Some of these results are doubtful; see the notes after them.", "structure": {"cell": {"a": 9.81, "b": 5.664, "c": 5.714, "beta": 125.44}, "sites": [["Sr", "4i", 0.2512, 0, 0.7551], ["Rh", "2a", 0, 0, 0], ["Zr", "2d", 0, 0.5, 0.5], ["O", "4i", 0.2443, 0, 0.3002], ["O", "8j", 0.0294, 0.2451, 0.7848]], "relaxed_in": "r²SCAN", "starting_structure": "a guess, made by putting other elements into another crystal's structure, and relaxing or resizing it with learned potentials"}, "values": {"magnetic_order": "ferromagnetic", "kind_of_order_is_decided_in_this_method": true, "net_moment_μB_per_formula_unit": 1.0, "magnetisation_T": 0.09, "site_moments_μB": {"Rh": 0.5, "O1": 0.07, "O2": 0.06}, "spin_polarisation_at_fermi_level_percent": -100, "whole_band_gap_of_the_insulating_spin_eV": 2.18, "list_of_orders": [{"order": "parallel spins", "energy_meV_per_magnetic_atom": 0}, {"order": "spins opposed in 1/5 of the Rh–Rh pairs at 5.67 Å and half at 5.71 Å", "energy_meV_per_magnetic_atom": 21}, {"order": "spins opposed in 2/5 of the Rh–Rh pairs at 5.67 Å and all at 5.71 Å", "energy_meV_per_magnetic_atom": 37}, {"order": "spins opposed in 3/5 of the Rh–Rh pairs at 5.67 Å and none at 5.71 Å", "energy_meV_per_magnetic_atom": 40}]}, "ground_state": {"method": "r²SCAN", "program": "dft", "energy_above_hull_meV_per_atom": 0}, "notes_on_the_results": {"notes": ["By their coarse meshes of k-points, the list's energies can be several meV off.", "The polarisation is averaged over about 0.1 eV, and is negative since it favours the minority spin.", "The crystal's relaxation began in space group P-1 with 10 atoms in the primitive cell, and ended within 0.03 Å of the higher symmetry of space group C2/m.", "This is the lowest state found from 11 collinear starts. The list's distances and energies, per Rh, are from rougher runs with fewer k-points, on the structure relaxed from parallel spins. With the two compared states relaxed and with the full k-points, the best other state of short period lies 33 meV per Rh higher. An order that turns over less often, as with two layers up and two down, lies closer to parallel spins, at +17.2 meV per Rh with the full k-points, but isn't counted as the best other state. The list leaves out further states, from +52 up.", "It is a half-metal, with its gap in the majority spin.", "The ground state leaves out spin–orbit coupling, which is strong on Rh, and can change or remove the moments, and with them the order and any gap."]}}